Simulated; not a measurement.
{"series": "Ordered monolayers: R–COOH → RCOO* + ½ H₂; bare Co(0001); 5.44 molecules per nm²", "what_changes": "the tail", "about": "These values are gathered from the members' own records, and the series may have further members that aren't given here. A pair of members is compared in the methods that have both. The methods disagree on it if two put it in opposite orders, each by more than any stated margin, and it's otherwise too close to tell if one is within that margin. Signs are counted likewise. A percentage is null where the mean size is within the margin. Agreement between methods doesn't show that they're right.", "quantities": [{"quantity": "the energy of the equation, per molecule, in eV", "methods_and_checks": ["Plane-wave PAW DFT in VASP 6.6.1, at 0 K with no vibrations. rev-vdW-DF2 relaxed the structures, and r²SCAN+rVV10, optB88-vdW and BEEF-vdW are single points on those. These calculations missed our marks against measured monolayers, as their changes of work function are off by 69 to 87%, mostly too negative, and their energies are unchecked. A second, harder search of 55 random layers found a packing over 0.1 eV lower for 3 of them, by up to 0.3 eV (16%). It moved their changes of work function, which depend strongly on the packing, by about 0.14 eV (12%) on average, and by up to 1.6 eV."], "members": [{"member": "R = ethyl", "rev-vdW-DF2": -1.09, "r²SCAN+rVV10": -1.18, "optB88-vdW": -1.26, "BEEF-vdW": -0.72}, {"member": "R = butyl", "rev-vdW-DF2": -1.25, "r²SCAN+rVV10": -1.33, "optB88-vdW": -1.49, "BEEF-vdW": -0.84}, {"member": "R = octyl", "rev-vdW-DF2": -1.59, "r²SCAN+rVV10": -1.69, "optB88-vdW": -1.98, "BEEF-vdW": -1.07}, {"member": "R = 11-aminoundecyl", "rev-vdW-DF2": -1.98, "r²SCAN+rVV10": -2.09, "optB88-vdW": -2.5, "BEEF-vdW": -1.37}, {"member": "R = 11-hydroxyundecyl", "rev-vdW-DF2": -2.07, "r²SCAN+rVV10": -2.19, "optB88-vdW": -2.55, "BEEF-vdW": -1.36}, {"member": "R = undec-10-enyl", "rev-vdW-DF2": -1.8, "r²SCAN+rVV10": -1.91, "optB88-vdW": -2.28, "BEEF-vdW": -1.26}, {"member": "R = undecyl", "rev-vdW-DF2": -1.85, "r²SCAN+rVV10": -1.94, "optB88-vdW": -2.34, "BEEF-vdW": -1.31}, {"member": "R = dodecyl", "rev-vdW-DF2": -1.94, "r²SCAN+rVV10": -2.05, "optB88-vdW": -2.47, "BEEF-vdW": -1.33}, {"member": "R = octadecyl", "rev-vdW-DF2": -2.47, "r²SCAN+rVV10": -2.59, "optB88-vdW": -3.22, "BEEF-vdW": -1.7}], "agreement": {"margin": 0.1, "all methods": {"on_each_member's_sign": {"agree": 9, "disagree": 0}, "on_each_pair's_order": {"agree": 27, "disagree": 0, "too_close_to_tell": 9}}, "r²SCAN+rVV10 against rev-vdW-DF2": {"on_each_member's_sign": {"agree": 9, "disagree": 0}, "on_each_pair's_order": {"agree": 32, "disagree": 0, "too_close_to_tell": 4}, "mean_difference": -0.103, "mean_absolute_difference_as_percent_of_the_mean_size": 5.8, "mean_absolute_difference_in_changes_between_members_as_percent_of_their_mean_size": 3.4}, "optB88-vdW against rev-vdW-DF2": {"on_each_member's_sign": {"agree": 9, "disagree": 0}, "on_each_pair's_order": {"agree": 31, "disagree": 0, "too_close_to_tell": 5}, "mean_difference": -0.45, "mean_absolute_difference_as_percent_of_the_mean_size": 25.2, "mean_absolute_difference_in_changes_between_members_as_percent_of_their_mean_size": 38.9}, "BEEF-vdW against rev-vdW-DF2": {"on_each_member's_sign": {"agree": 9, "disagree": 0}, "on_each_pair's_order": {"agree": 27, "disagree": 0, "too_close_to_tell": 9}, "mean_difference": 0.564, "mean_absolute_difference_as_percent_of_the_mean_size": 31.7, "mean_absolute_difference_in_changes_between_members_as_percent_of_their_mean_size": 30.9}}}, {"quantity": "the change of work function, in eV", "methods_and_checks": ["Plane-wave PAW DFT in VASP 6.6.1, at 0 K with no vibrations. rev-vdW-DF2 relaxed the structures, and r²SCAN+rVV10, optB88-vdW and BEEF-vdW are single points on those. These calculations missed our marks against measured monolayers, as their changes of work function are off by 69 to 87%, mostly too negative, and their energies are unchecked. A second, harder search of 55 random layers found a packing over 0.1 eV lower for 3 of them, by up to 0.3 eV (16%). It moved their changes of work function, which depend strongly on the packing, by about 0.14 eV (12%) on average, and by up to 1.6 eV."], "members": [{"member": "R = ethyl", "rev-vdW-DF2": -1.63, "r²SCAN+rVV10": -1.63, "optB88-vdW": -1.54, "BEEF-vdW": -1.42}, {"member": "R = butyl", "rev-vdW-DF2": -1.6, "r²SCAN+rVV10": -1.6, "optB88-vdW": -1.52, "BEEF-vdW": -1.38}, {"member": "R = octyl", "rev-vdW-DF2": -1.62, "r²SCAN+rVV10": -1.63, "optB88-vdW": -1.54, "BEEF-vdW": -1.4}, {"member": "R = 11-aminoundecyl", "rev-vdW-DF2": -2.37, "r²SCAN+rVV10": -2.39, "optB88-vdW": -2.3, "BEEF-vdW": -2.12}, {"member": "R = 11-hydroxyundecyl", "rev-vdW-DF2": -1.13, "r²SCAN+rVV10": -1.17, "optB88-vdW": -1.07, "BEEF-vdW": -0.92}, {"member": "R = undec-10-enyl", "rev-vdW-DF2": -1.24, "r²SCAN+rVV10": -1.23, "optB88-vdW": -1.18, "BEEF-vdW": -1.02}, {"member": "R = undecyl", "rev-vdW-DF2": -1.62, "r²SCAN+rVV10": -1.63, "optB88-vdW": -1.55, "BEEF-vdW": -1.4}, {"member": "R = dodecyl", "rev-vdW-DF2": -1.62, "r²SCAN+rVV10": -1.63, "optB88-vdW": -1.55, "BEEF-vdW": -1.4}, {"member": "R = octadecyl", "rev-vdW-DF2": -1.58, "r²SCAN+rVV10": -1.61, "optB88-vdW": -1.5, "BEEF-vdW": -1.36}], "agreement": {"margin": 0.3, "all methods": {"on_each_member's_sign": {"agree": 9, "disagree": 0}, "on_each_pair's_order": {"agree": 20, "disagree": 0, "too_close_to_tell": 16}}, "r²SCAN+rVV10 against rev-vdW-DF2": {"on_each_member's_sign": {"agree": 9, "disagree": 0}, "on_each_pair's_order": {"agree": 20, "disagree": 0, "too_close_to_tell": 16}, "mean_difference": -0.0122, "mean_absolute_difference_as_percent_of_the_mean_size": 0.9, "mean_absolute_difference_in_changes_between_members_as_percent_of_their_mean_size": 5.3}, "optB88-vdW against rev-vdW-DF2": {"on_each_member's_sign": {"agree": 9, "disagree": 0}, "on_each_pair's_order": {"agree": 20, "disagree": 0, "too_close_to_tell": 16}, "mean_difference": 0.0733, "mean_absolute_difference_as_percent_of_the_mean_size": 4.6, "mean_absolute_difference_in_changes_between_members_as_percent_of_their_mean_size": 3.4}, "BEEF-vdW against rev-vdW-DF2": {"on_each_member's_sign": {"agree": 9, "disagree": 0}, "on_each_pair's_order": {"agree": 20, "disagree": 0, "too_close_to_tell": 16}, "mean_difference": 0.221, "mean_absolute_difference_as_percent_of_the_mean_size": 13.8, "mean_absolute_difference_in_changes_between_members_as_percent_of_their_mean_size": 3.0}}}]}